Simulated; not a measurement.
{"property": "local vibrational modes of a defect", "host": "zinc-blende AlAs", "formula": "AlAs", "defect": "O on a site of As paired with Si on a site of Al", "symbol": "O_As–Si_Al", "charge": "0", "space_group_of_the_host": "F-43m", "series": ["Local modes of O on a site of As paired with another defect, in zinc-blende AlAs", "Local modes of O_As–Si_Al in zinc-blende AlAs, by charge", "Local modes of O_As–Si_Al(0) across hosts"], "method": "Every value is calculated by DFT, and not measured, in the plane-wave PAW program VASP 6.6.1, and is in the meta-GGA r²SCAN unless it's under another method's name. The cell has 64 sites, on the lattice of r²SCAN in our DFT code, with a shifted 2×2×2 k-mesh, a cutoff of 500 eV and the PAW files Al, As_GW, O_GW_new and Si. Each run began with a rough one in PBEsol. The form and spin that it starts from were the lowest at this charge in HSE06, in a search of many sites, shapes and spins in our DFT code, on an earlier build, in which this charge is stable for some Fermi levels. That leaves out states whose carrier spreads into the host's bands. Such a search misses a lower form in about 4% of cases. r²SCAN relaxed that start, and moved each light atom (O#1 and Si#2) by ±0.02 Å along three axes. The other force constants began as the perfect supercell's in r²SCAN, with guessed springs for new bonds. Those that a local mode needs were then calculated, by further moves along it, until at least 95% of it lay along calculated moves. That analysis is by our own code. To compare methods, r²SCAN, the screened hybrid HSE06 and the GGAs PBEsol and RPBE were each set to relax the defect in a cell of 64 sites with one k-point, and to move it there along the highest of those modes, up to three (only the highest of a degenerate set), allowing for a small change in their shape. All keep that one lattice. Each method's own would change its values. There is no dispersion term, spin–orbit coupling, temperature or zero-point expansion of the lattice.", "lab_check": "For modes of heavier atoms, r²SCAN passed a check against 45 measured lines in semiconductors, with none in an oxide. It found no mode for one. Its harmonic values of the rest were 2.0% off on average and 9% at worst, and its changes between defects in one host were 8% off, with the right sign in 269 of the 270 that were over 3%. HSE06 was about 2% off, and PBEsol and RPBE 3 to 4% too low. Over both H and heavier atoms, 45 isotope shifts were 4.6% off. Most of the measured lines were read in abstracts, reviews and tables, and no mode in a gap of the host's bands was among them.", "known_error": "No larger cell was tried in this host. In silicon, a cell of this size with this k-mesh mostly gave wavenumbers up to 3% lower than one of 216 sites, and another structure for H beside Pt or Ag. Harder PAW files at 950 eV changed 115 defects' modes by 0.5% on average and 7% at most. Moving every atom changed three defects' by at most 0.2%. A mode near a band's edge can count as local in one cell and not in another, and one can be missed if it's weakly localised, above all in a gap, or if it lies mostly on a displaced neighbour. Under 1,000 cm⁻¹ HSE06's values, which come from its forces, are now and then rough. ", "definitions": "A local mode here lies outside the perfect crystal's phonon bands (over 1% above their top, or in a gap and 2.5% clear of them), and has at least 30% of its kinetic energy on the light atoms and their neighbours. The defect's other atoms may have modes of their own, which are given apart, and only where they were calculated and lie over 2% above the bands. The point group is that of the atoms within about 3 Å of the defect, to 0.05 Å. Modes that it makes degenerate are given as one, at their mean, since the cell's shape and its k-points can split them, and can lower the point group too. Wavenumbers are harmonic unless they're called anharmonic, and are for each element's commonest isotope. Whether a mode shows in infrared absorption or Raman scattering isn't calculated. A light atom's force constants and own wavenumbers are with every other atom held, along its three principal axes, and aren't lines of a spectrum. Its quartiles are those of the wavenumbers among which its kinetic energy along that axis is shared once all atoms move. Inside the host's bands these are rough, since they rest mostly on the perfect crystal's force constants, and are no sharp lines. A small v is a vacancy.", "notes": ["HSE06 has no value for a mode that may mix strongly with others in that method, or that it found unstable."], "structure_in_r²SCAN": {"shape": "One O lies 0.84 Å from a 4-fold site of As, with 3 Al at 1.90 Å. One Si lies on a 4-fold site of Al, with 3 As at 2.45 Å. Those two atoms are 3.17 Å apart.", "point_group": "C3v", "atoms_Å": {"O#1": "0.000 0.000 0.000", "Si#2": "-1.831 1.833 1.833", "Al#3": "-1.520 -0.801 -0.801", "Al#4": "0.802 1.521 -0.800", "Al#5": "0.802 -0.800 1.521", "As#6": "-3.327 0.602 3.329", "As#7": "-0.600 3.329 3.329", "As#8": "-3.327 3.329 0.602", "Al#9": "3.735 4.671 -0.917", "Al#10": "6.688 7.624 -0.917", "As#11": "-3.186 0.466 -2.237", "As#12": "-0.464 3.188 -2.236", "As#13": "-0.439 -2.363 -2.363", "Al#14": "-4.669 -0.918 -3.733"}, "largest_force_left_eV/Å": 0.005}, "electrons_in_r²SCAN": {"net_spin_μB": 0, "least_gap_within_one_spin_at_the_k_point_eV": 1.52, "energies_of_other_net_spins_above_it_unrelaxed_with_64_sites_and_one_k_point_eV": {"2 μB": 1.74}}, "top_of_the_host's_phonon_bands_in_r²SCAN": "404 cm⁻¹, from the force constants of a perfect cell of 216 sites. Those lack the long-range field of the longest longitudinal optical waves, which may lie higher, or in a gap. Without that field a gap among the optical bands can also close, and a mode in it then isn't listed.", "local_modes": [{"r²SCAN_wavenumber_cm⁻¹": 502, "degeneracy": 2, "split_in_this_cell_into_cm⁻¹": [502, 501], "lies": "24% above the host's phonon bands", "shares_of_its_kinetic_energy": {"O#1": 0.74, "Al#3": 0.07, "Al#4": 0.07, "Al#5": 0.07}, "isotopes_in_r²SCAN": [{"change": "¹⁸O in place of ¹⁶O at O#1", "wavenumber_cm⁻¹": 481, "shift_cm⁻¹": -21.0}], "by_method_with_64_sites_and_one_k_point_cm⁻¹": {"r²SCAN": 506, "HSE06": 502, "PBEsol": 503, "RPBE": 497}, "methods'_range_as_%_of_their_mean": 1.7}, {"r²SCAN_wavenumber_cm⁻¹": 415, "degeneracy": 1, "lies": "3% above the host's phonon bands, but so near them that the longest longitudinal optical waves, which the cell lacks, may reach it", "motion": "It's mostly a motion of other atoms, with under a tenth of its kinetic energy on O#1 and Si#2.", "shares_of_its_kinetic_energy": {"Al#4": 0.26, "Al#5": 0.26, "Al#3": 0.26}, "moves_for_a_longest_of_1": {"O#1": "0.14 -0.14 -0.14", "Si#2": "-0.10 0.10 0.10", "Al#3": "-0.86 -0.34 -0.33", "Al#4": "0.32 0.88 -0.34", "Al#5": "0.33 -0.34 0.88", "Al#9": "0.01 -0.02 -0.07", "Al#10": "0.02 -0.01 -0.07", "As#11": "0.06 -0.02 0.05", "As#12": "0.02 -0.06 0.05", "As#13": "0.03 0.05 0.05", "Al#14": "0.02 -0.07 -0.01"}, "changes_of_bonds_with_those_moves": {"O#1–Al#3": 0.97, "O#1–Al#4": 0.98, "O#1–Al#5": 0.98, "Si#2–As#7": -0.1, "Si#2–As#6": -0.1, "Si#2–As#8": -0.1}, "by_method_with_64_sites_and_one_k_point_cm⁻¹": {"r²SCAN": 415, "HSE06": 417, "PBEsol": 409, "RPBE": 410}, "methods'_range_as_%_of_their_mean": 1.8}, {"r²SCAN_wavenumber_cm⁻¹": 305, "degeneracy": 2, "split_in_this_cell_into_cm⁻¹": [306, 305], "lies": "in the gap between the host's phonon bands, from 217 to 329 cm⁻¹", "shares_of_its_kinetic_energy": {"Si#2": 0.38, "As#6": 0.05, "As#8": 0.04, "As#7": 0.04, "Al#10": 0.04, "Al#14": 0.03, "Al#9": 0.03}, "isotopes_in_r²SCAN": [{"change": "³⁰Si in place of ²⁸Si at Si#2", "wavenumber_cm⁻¹": 301, "shift_cm⁻¹": -4.2}], "note": "In a cell of 64 sites with one k-point it changed its shape, or by over 6%, so its value is less sure, and the methods aren't compared on it."}, {"r²SCAN_wavenumber_cm⁻¹": 303, "degeneracy": 2, "split_in_this_cell_into_cm⁻¹": [303, 303], "lies": "in the gap between the host's phonon bands, from 217 to 329 cm⁻¹", "shares_of_its_kinetic_energy": {"Si#2": 0.18, "Al#10": 0.07, "Al#14": 0.07, "Al#9": 0.07, "Al#5": 0.04, "Al#3": 0.04, "Al#4": 0.04, "As#7": 0.02, "As#6": 0.02, "As#12": 0.02}, "isotopes_in_r²SCAN": [{"change": "³⁰Si in place of ²⁸Si at Si#2", "wavenumber_cm⁻¹": 301, "shift_cm⁻¹": -2.0}]}, {"r²SCAN_wavenumber_cm⁻¹": 298, "degeneracy": 1, "lies": "in the gap between the host's phonon bands, from 217 to 329 cm⁻¹", "motion": "It's shared by O#1 and Si#2.", "shares_of_its_kinetic_energy": {"O#1": 0.34, "Si#2": 0.33, "Al#5": 0.04, "Al#4": 0.04, "Al#3": 0.03}, "moves_for_a_longest_of_1": {"O#1": "-0.58 0.57 0.58", "Si#2": "0.46 -0.43 -0.40", "Al#3": "-0.16 0.13 0.12", "Al#4": "-0.13 0.15 0.15", "Al#5": "-0.13 0.15 0.17", "As#6": "-0.05 -0.04 0.05", "As#7": "0.04 0.05 0.05", "As#8": "-0.06 0.06 -0.05", "Al#9": "-0.03 -0.02 -0.06", "Al#10": "0.03 0.05 -0.06", "As#13": "0.06 -0.05 -0.05", "Al#14": "0.03 -0.06 0.04"}, "changes_of_bonds_with_those_moves": {"Si#2–As#7": 0.35, "Si#2–As#6": 0.4, "Si#2–As#8": 0.44}, "direction_of_O#1's_move": "0° from a ⟨111⟩ direction", "isotopes_in_r²SCAN": [{"change": "¹⁸O in place of ¹⁶O at O#1", "wavenumber_cm⁻¹": 292, "shift_cm⁻¹": -5.5}, {"change": "³⁰Si in place of ²⁸Si at Si#2", "wavenumber_cm⁻¹": 295, "shift_cm⁻¹": -3.0}]}, {"r²SCAN_wavenumber_cm⁻¹": 289, "degeneracy": 1, "lies": "in the gap between the host's phonon bands, from 217 to 329 cm⁻¹", "motion": "It's mostly a motion of other atoms, with under a tenth of its kinetic energy on O#1 and Si#2.", "shares_of_its_kinetic_energy": {"Al#3": 0.18, "Al#5": 0.17, "Al#4": 0.17, "Al#10": 0.04, "Al#9": 0.04, "Al#14": 0.04, "As#11": 0.03, "As#12": 0.03}, "moves_for_a_longest_of_1": {"Al#3": "0.01 0.71 -0.70", "Al#4": "0.67 0.00 0.68", "Al#5": "-0.69 -0.70 0.02", "As#6": "0.04 0.00 0.04", "As#7": "0.00 0.05 -0.05", "As#8": "-0.05 -0.05 0.00", "Al#9": "0.31 0.32 -0.12", "Al#10": "0.33 0.32 0.18", "As#11": "0.17 -0.07 0.17", "As#12": "-0.08 0.15 -0.16", "Al#14": "-0.30 -0.13 -0.29"}}, {"r²SCAN_wavenumber_cm⁻¹": 272, "degeneracy": 1, "lies": "in the gap between the host's phonon bands, from 217 to 329 cm⁻¹", "motion": "It's shared by O#1 and Si#2.", "shares_of_its_kinetic_energy": {"Si#2": 0.36, "O#1": 0.23, "As#6": 0.04, "As#7": 0.04, "As#8": 0.04, "As#13": 0.03, "Al#4": 0.03, "Al#5": 0.03, "Al#3": 0.02}, "moves_for_a_longest_of_1": {"O#1": "0.59 -0.57 -0.57", "Si#2": "0.55 -0.55 -0.54", "Al#3": "0.13 -0.16 -0.15", "Al#4": "0.16 -0.12 -0.16", "Al#5": "0.16 -0.16 -0.12", "As#6": "-0.12 -0.07 0.12", "As#7": "0.07 0.12 0.12", "As#8": "-0.12 0.12 -0.08", "As#13": "-0.06 0.11 0.11"}, "changes_of_bonds_with_those_moves": {"Si#2–As#7": 0.58, "Si#2–As#6": 0.57, "Si#2–As#8": 0.58}, "direction_of_Si#2's_move": "0° from a ⟨111⟩ direction", "isotopes_in_r²SCAN": [{"change": "¹⁸O in place of ¹⁶O at O#1", "wavenumber_cm⁻¹": 267, "shift_cm⁻¹": -5.0}, {"change": "³⁰Si in place of ²⁸Si at Si#2", "wavenumber_cm⁻¹": 268, "shift_cm⁻¹": -3.8}]}, {"r²SCAN_wavenumber_cm⁻¹": 236, "degeneracy": 2, "split_in_this_cell_into_cm⁻¹": [236, 236], "lies": "in the gap between the host's phonon bands, from 217 to 329 cm⁻¹", "shares_of_its_kinetic_energy": {"Al#5": 0.13, "O#1": 0.13, "Al#4": 0.13, "Al#3": 0.13, "As#12": 0.05, "As#11": 0.05, "As#13": 0.03}, "isotopes_in_r²SCAN": [{"change": "¹⁸O in place of ¹⁶O at O#1", "wavenumber_cm⁻¹": 234, "shift_cm⁻¹": -1.9}]}], "light_atoms_in_r²SCAN": [{"atom": "O#1", "neighbours_Å": {"Al#3": 1.896, "Al#4": 1.897, "Al#5": 1.897}, "principal_axes": [{"axis": "0.82 0.43 0.39", "force_constant_eV/Å²": 11.8, "own_wavenumber_cm⁻¹": 448, "quartiles_cm⁻¹": [390, 500, 500]}, {"axis": "-0.02 0.69 -0.72", "force_constant_eV/Å²": 11.8, "own_wavenumber_cm⁻¹": 447, "quartiles_cm⁻¹": [390, 500, 500]}, {"axis": "0.58 -0.58 -0.58", "force_constant_eV/Å²": 5.65, "own_wavenumber_cm⁻¹": 310, "quartiles_cm⁻¹": [270, 300, 340]}]}, {"atom": "Si#2", "neighbours_Å": {"As#7": 2.448, "As#6": 2.448, "As#8": 2.448}, "principal_axes": [{"axis": "0.58 0.79 -0.21", "force_constant_eV/Å²": 7.85, "own_wavenumber_cm⁻¹": 276, "quartiles_cm⁻¹": [210, 310, 310]}, {"axis": "-0.56 0.20 -0.80", "force_constant_eV/Å²": 7.83, "own_wavenumber_cm⁻¹": 276, "quartiles_cm⁻¹": [200, 310, 310]}, {"axis": "0.59 -0.58 -0.56", "force_constant_eV/Å²": 7.52, "own_wavenumber_cm⁻¹": 270, "quartiles_cm⁻¹": [270, 270, 300]}]}], "bonds_by_method_with_64_sites_and_one_k_point_Å": {"mean from O#1 to Al#3, Al#4 and Al#5": {"r²SCAN": 1.897, "HSE06": 1.895, "PBEsol": 1.895, "RPBE": 1.904}, "mean from Si#2 to As#7, As#6 and As#8": {"r²SCAN": 2.446, "HSE06": 2.441, "PBEsol": 2.445, "RPBE": 2.449}}, "host_crystal": {"primitive_cell_Å": ["2.8394 -2.8394 0.0000", "-2.8394 0.0000 -2.8393", "2.8394 2.8394 0.0000"], "supercell_matrices": {"64 sites": [[-2, -4, -2], [-2, 0, 2], [-2, 0, -2]]}}, "run_times": ["r²SCAN relaxation, force constants and local modes, in VASP, in the small cell, on a 2×2×2 k-mesh (64 atoms): 5,283 s on 32 vCPUs (Intel Xeon).", "r²SCAN relaxation and displacements, in VASP, in the small cell (64 atoms): 627 s on 16 vCPUs (Intel Xeon).", "HSE06 relaxation and displacements, in VASP, in the small cell (64 atoms): 951 s on 32 vCPUs (AMD EPYC).", "PBEsol relaxation and displacements, in VASP, in the small cell (64 atoms): 151 s on 16 vCPUs (AMD EPYC).", "RPBE relaxation and displacements, in VASP, in the small cell (64 atoms): 198 s on 16 vCPUs (Intel Xeon).", "r²SCAN single point at another spin, in VASP, in the small cell (64 atoms): 117 s on 16 vCPUs (Intel Xeon)."]}